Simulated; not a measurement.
{"reaction": "BCl3 + SiH3N(CH3)2 → BCl2N(CH3)2 + SiH3Cl", "what": "Exchange of ligands in the gas: Cl on B changes places with N(CH3)2 on the Si of SiH3N(CH3)2.", "about": "One reaction of two uncharged molecules in the gas. The first is a precursor for atomic layer or chemical vapour deposition, a fragment of one or the product of its earlier exchanges, and the other a co-reactant, etchant, by-product or radical that it may meet. Such reactions run where doses overlap, and are only analogues of those on a surface. The reaction was listed by rule, so the same pair may react faster in another way, and its molecules may never have been made. Each is taken as a monomer, though some, such as BH3 and many of Al's, dimerise. Formulas show which atoms are joined, and no multiple bonds.", "method": {"program": "PySCF 2.15.1, in Gaussian basis sets with density fitting. Elements beyond Kr have scalar-relativistic core potentials, and lighter ones no relativity.", "search": "The learned potential OrbMol-v2 searched each molecule's shapes, conformers and spins. It sought the path from random guesses with the bonds half made, and by drawing the free molecules together, and followed each saddle down on both sides. Isomers of one complex are taken to interconvert freely.", "structures": "The lowest few forms of each molecule and the lowest path's saddles were relaxed in ωB97X-D3(BJ), in def2-TZVP with def2-SVP on C and H. So were that path's intermediates, and the reactants' complex and the deepest one where the potential binds them by over 34 kJ/mol, in one whole spin. That functional also gave the harmonic vibrations (by finite differences), the dipoles, the Mayer bond orders and the Hirshfeld charges, whose free atoms are spherical, spin-restricted Hartree–Fock ones.", "energies": "Single points on those structures in def2-TZVPD, with no counterpoise correction. ωB97M-V is the main method, and each molecule has the spin that is lowest in it. Open shells are unrestricted, and so is a singlet saddle, pair's complex or molecule with a partly filled d shell, where ωB97X-D3(BJ) finds that lower. Those states were tested for stability only in that functional, from which the others start. The d⁰ molecules of Cr, Ru and Os were tested too, unless a doubt says otherwise, but are taken as open shells only where all four functionals prefer that by 8 kJ/mol or more, since exact exchange favours it. Other singlet molecules are restricted and untested. r²SCAN has no exact exchange, and usually puts barriers too low. Spin–orbit coupling is left out, but for the levels of free O, OH and halogen atoms, which are from separate first-order PBE0 runs in our DFT code.", "CCSD(T)": "On restricted Hartree–Fock orbitals with a frozen core, in def2-TZVPP, plus MP2's change on going to def2-QZVPP. It isn't extrapolated to a complete basis. Transition metals' outer s and p shells, and the d shells of Ga to Br and In to I, are correlated in these valence bases with no counterpoise correction, which overbinds their saddles and complexes (by up to 26 kJ/mol, or 39%, in a few tests in MP2).", "thermal_terms": "Ideal gases at 1 bar, of rigid rotors with unscaled harmonic vibrations, each in one conformer. The entropy of modes under about 100 cm⁻¹ is damped by Grimme's formula. All the methods share these terms.", "rates": "Transition-state theory from the free reactants over each saddle, with Eckart's tunnelling. That is in series with their meeting, as hard spheres 5 Å across, and with the products' parting, by detailed balance with such a meeting (or for a single product, with its falling apart at kT/h). They're forward rates, in the limit of high pressure, with any complex in a steady state. An error of 10 kJ/mol changes one eightfold at 300 °C. The shared entropies' error can be tenfold too, and isn't in the spread."}, "known_errors": ["Against measurements on small molecules, ωB97M-V missed three of our five marks. Its reaction enthalpies are off by 7 kJ/mol on average (8%) in 27 cases with no transition metal, which passed, and by 20 (24%) in 14 with one, which missed. Its 16 rates of abstraction are off threefold on average, which passed. Its 12 other rates are off twentyfold, and their changes between like cases by 106%, which missed. The worst are its only two of transition metals: Ti(NMe2)4 with NH3 is ten million times too slow, for no known reason, and Fe(CO)4 with H2, which changes spin, 20,000 times too fast. Its 20 activation energies are off by 7 kJ/mol (42%), which missed. In that order CCSD(T), which lacks that Ti case, is off by 6%, 16%, elevenfold, eightfold and 21%. Four more cases have no calculated rate. Nearly all the rates are of silanes and germanes, and none is of Mo, W, Ru, Rh or Ir, nor of an exchange between centres, a silylation, an addition to an oxo or a transfer of O.", "In 47 random cases with a rate, most of them small, a separate search from other random starts gave one over ten times higher in 1 (2%), by 300,000 times, and over ten times lower in 2.", "DFT refines only the potential's lowest saddle for a stage, unless that fails. "], "molecules": {"BCl3": {"spin": "singlet", "reacting_bonds": ["B–Cl 1.74 Å, order 1.33"], "charges_e": ["B +0.16"], "dipole_D": 0.0, "symmetry_number": 6}, "SiH3N(CH3)2": {"spin": "singlet", "reacting_bonds": ["Si–N 1.72 Å, order 1.11"], "charges_e": ["Si +0.34"], "dipole_D": 1.06, "symmetry_number": 1}, "BCl2N(CH3)2": {"spin": "singlet", "reacting_bonds": ["B–N 1.39 Å, order 1.48"], "charges_e": ["B +0.16"], "dipole_D": 3.23, "symmetry_number": 2}, "SiH3Cl": {"spin": "singlet", "reacting_bonds": ["Si–Cl 2.05 Å, order 1.13"], "charges_e": ["Si +0.34"], "dipole_D": 1.34, "symmetry_number": 3}}, "reaction_enthalpy_at_298_K_kJ_mol": {"ωB97M-V": -107.6, "PW6B95-D3(BJ)": -108.9, "PBE0-D3(BJ)": -107.6, "r²SCAN-D4": -105.9, "CCSD(T)": -109.0, "range": "3.1 kJ/mol, 3% of their mean size", "signs": "agree"}, "of_which_zero_point_kJ_mol": 4.5, "reaction_entropy_at_298_K_J_mol_K": -11.8, "ωB97M-V_reaction_free_energy_at_1_bar_kJ_mol": {"100 °C": -103.1, "200 °C": -101.8, "300 °C": -100.4, "400 °C": -99.0}, "paths": [{"whole_spin": "singlet", "tries": 216, "path": "The lowest found. A lower one may exist.", "stages": [{"saddle_between": "the reactants' complex and the products' complex, by descents on the potential, whose saddle is like this one", "imaginary_mode_cm-1": "192i", "enthalpy_over_the_free_reactants_at_298_K_kJ_mol": {"ωB97M-V": -29.5, "PW6B95-D3(BJ)": -27.2, "PBE0-D3(BJ)": -31.5, "r²SCAN-D4": -25.2, "CCSD(T)": -26.0, "range": "6.3 kJ/mol, 23% of their mean size", "signs": "agree"}, "of_which_zero_point_kJ_mol": 10.0, "entropy_at_298_K_J_mol_K": -194.6, "parting": ["B–Cl 2.14 Å, order 0.57", "Si–N 2.17 Å, order 0.46"], "forming": ["B–N 1.51 Å, order 0.97", "Si–Cl 2.20 Å, order 0.80"], "charge_on_the_first_reactants_atoms_e": -0.1, "structure_Å": "Cl 0.00 0.00 0.00; B 1.52 -0.59 -0.73; Cl 1.31 -1.79 -2.04; Cl 2.39 1.14 -1.63; C 3.82 -1.52 -0.35; H 3.54 -2.58 -0.48; H 4.10 -1.11 -1.32; H 4.68 -1.45 0.33; N 2.69 -0.75 0.23; C 2.38 -1.27 1.57; H 3.27 -1.15 2.21; H 1.55 -0.70 2.01; H 2.11 -2.34 1.53; Si 3.31 1.32 0.36; H 3.69 2.73 0.06; H 4.64 0.73 0.68; H 2.34 1.45 1.47"}], "lowest_complexes_found": [{"what": "the reactants' complex", "enthalpy_over_the_free_reactants_at_298_K_kJ_mol": {"ωB97M-V": -106.3, "PW6B95-D3(BJ)": -97.0, "PBE0-D3(BJ)": -102.3, "r²SCAN-D4": -94.3, "range": "12.0 kJ/mol, 12% of their mean size", "signs": "agree"}, "entropy_at_298_K_J_mol_K": -192.5, "parting": ["B–Cl 1.85 Å, order 1.09", "Si–N 1.84 Å, order 0.81"], "forming": ["B–N 1.62 Å, order 0.81", "Si–Cl 3.07 Å, order 0.09"], "charge_on_the_first_reactants_atoms_e": -0.34}]}], "rates": {"°C": [100, 200, 300, 400], "log10_rate_constant_cm3_per_molecule_and_s": {"ωB97M-V": [-12.5, -13.1, -13.5, -13.8], "PW6B95-D3(BJ)": [-12.8, -13.4, -13.7, -13.9], "PBE0-D3(BJ)": [-12.2, -12.9, -13.3, -13.6], "r²SCAN-D4": [-13.1, -13.6, -13.9, -14.1], "CCSD(T)": [-12.9, -13.5, -13.8, -14.0], "range": [0.9, 0.7, 0.6, 0.5]}, "ωB97M-V_log10_chance_per_collision": [-3.0, -3.7, -4.1, -4.4], "ωB97M-V_limited_at_300_°C_by": "a saddle", "ωB97M-V_tunnelling_factor_at_the_highest_saddle": [1.0, 1.0, 1.0, 1.0]}, "doubts": ["Some of these results are doubtful; see the notes after them."], "notes_on_the_results": {"doubts": ["Its highest saddle lies below the free reactants in electronic energy, where transition-state theory overstates the rate. No barrier was sought on the way into the complex before it."]}, "run_times": ["search over shapes, conformers and spins, with the learned potential OrbMol-v2, 4 runs (4 to 13 atoms): 11 to 26 s each on 4 vCPUs (AMD EPYC).", "ωB97X-D3(BJ) relaxations and vibrations, and single points in four functionals, in PySCF, 3 runs (4 to 13 atoms): 37 to 245 s each on 4 vCPUs (AMD EPYC).", "ωB97X-D3(BJ) relaxations and vibrations, and single points in four functionals, in PySCF (12 atoms): 268 s on 8 vCPUs (AMD EPYC).", "search for a reaction's path, with the learned potential OrbMol-v2, 2 runs (17 atoms): 609 to 735 s each on 16 vCPUs (AMD EPYC).", "ωB97X-D3(BJ) saddle search and vibrations, and single points in four functionals, in PySCF (17 atoms): 1,075 s on 8 vCPUs (AMD EPYC).", "ωB97X-D3(BJ) relaxation of a complex, its vibrations, and single points in four functionals, in PySCF (17 atoms): 1,464 s on 8 vCPUs (AMD EPYC).", "CCSD(T) in a triple-zeta basis, and MP2 in that and a quadruple-zeta one, in PySCF (17 atoms): 2,524 s on 32 vCPUs (AMD EPYC).", "CCSD(T) in a triple-zeta basis, and MP2 in that and a quadruple-zeta one, in PySCF, 2 runs (4 to 5 atoms): 24 to 63 s each on 4 vCPUs (AMD EPYC).", "CCSD(T) in a triple-zeta basis, and MP2 in that and a quadruple-zeta one, in PySCF (13 atoms): 349 s on 8 vCPUs (AMD EPYC).", "CCSD(T) in a triple-zeta basis, and MP2 in that and a quadruple-zeta one, in PySCF (12 atoms): 616 s on 16 vCPUs (AMD EPYC)."]}